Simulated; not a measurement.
{"formula": "LiBa3TaO6", "space_group": "R-3c", "property": "orbital make-up of the electronic states", "method": {"name": "r²SCAN, with Löwdin's projections of the states", "program": "our DFT code", "known_error": "In our tests on 61 crystals, our DFT code and VASP agreed within 0.05 eV on a centre and 1 point on a share nine times in ten, but another choice of orbitals often changes a share by 10 to 60% of itself, and typically moves a centre by 0.1 eV, or by 0.3 for an early metal's d and 0.7 for a metal's p."}, "notes": ["Our DFT code projects the states on free atoms' orbitals, made orthogonal by Löwdin's method, and our own script averages over energy, so counts and shares are approximate.", "A shell's centre is the mean energy of the middle 80% of its filled states, over all its element's atoms, and its marks are the means around their 10% and 90% points. Its count includes its share of the bonds, so a formally empty shell has one too.", "What a shell has below the lowest energy that is counted, as in the 2s bands of N, O and F, is left out, so its count can be short.", "Energies are from the valence-band top, and states are counted down to −12 eV, or −17 for Ba 5p. A shell may have gaps between its marks, so its centre is a mean and needn't be a level. Weight in a distant band can pull a mark far out, and the centre too.", "The shares of the highest filled and the lowest empty state are means over any states that are degenerate with them. Those within 0.3 eV can differ, since a flatter band nearby can outweigh that state.", "The rest of the states lies in shells that aren't named, such as most elements' outer s, or in no orbital, as between the atoms. Most metals' empty p shells aren't projected on, so their neighbours' counts and shares take in part of that weight.", "The empty d shell of Ba is projected on for the shares, and not for the counts.", "The d shell of Ba is wide enough to take in part of the neighbours' states, so its weight in the filled states can be too high.", "These states are calculated without spin–orbit coupling, which would split Ba 5p and Ta 5d.", "The remaining notes are on the crystal's structure and ground state.", "In a wide-gap oxide of Ti, V, Nb, Ta, Mo or W, the gap in r²SCAN is typically 0 to 15% below the measured edge of absorption, by our tests."], "structure": {"cell": {"a": 10.331, "c": 11.512}, "sites": [["Li", "6a", 0, 0, 0.25], ["Ba", "18e", 0.3517, 0, 0.25], ["Ta", "6b", 0, 0, 0], ["O", "36f", 0.0204, 0.1661, 0.3973]], "relaxed_in": "r²SCAN", "starting_structure": "a guess, made by putting other elements into another crystal's structure, and relaxing or resizing it with learned potentials"}, "values": {"filled_shells": {"Ba 5p": {"electrons_per_atom": 5.9, "centre_eV": -10.54, "lower_mark_eV": -11.0, "upper_mark_eV": -9.4}, "Ta 5d": {"electrons_per_atom": 2.4, "centre_eV": -2.88, "lower_mark_eV": -3.9, "upper_mark_eV": -2.4}, "O 2p": {"electrons_per_atom": 5.2, "centre_eV": -1.42, "lower_mark_eV": -3.0, "upper_mark_eV": -0.2}}, "shares_within_0.3_eV_of_the_valence_band_top_percent": {"O 2p": 94, "Ba 5d": 3, "the rest": 4}, "shares_within_0.3_eV_of_the_conduction_band_bottom_percent": {"Ba 5d": 59, "Ta 5d": 26, "O 2p": 8, "the rest": 7}, "shares_of_the_highest_filled_state_percent": {"O 2p": 96, "Ba 5d": 1, "the rest": 3}, "shares_of_the_lowest_empty_state_percent": {"Ba 5d": 61, "Ta 5d": 25, "O 2p": 7, "the rest": 7}}, "ground_state": {"method": "r²SCAN", "program": "our DFT code", "energy_above_hull_meV_per_atom": 0, "magnetic_order": "none"}, "notes_on_the_results": {"notes": ["The highest energy at which Ba 5p holds most of the states is −10.05 eV, and the next band begins 6.65 eV above that."]}, "run_times": {"this_property": ["Our DFT code, r²SCAN single point with density of states, 2 runs (22 atoms, 4×4×4 k-mesh, 8×8×8 k-mesh for the density of states): 28 to 33 s each on 16 vCPUs (Intel Xeon).", "Of these, the runs added for the analysis of the shells (methods run: r²SCAN) used 7.5 vCPU-minutes.", "Of these, the runs added for the analysis of the band edges (methods run: r²SCAN) used 8.8 vCPU-minutes.", "A calculation may also rest on runs that weren't added for it."]}}